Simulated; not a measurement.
{"material": "Ruddlesden–Popper Ba₂ZrO₄, stress-free", "wanted": "its energy against competing phases", "series": ["Ruddlesden–Popper A₂ZrO₄, stress-free: A changes", "Ruddlesden–Popper Ba₂MO₄, stress-free: M changes", "Ruddlesden–Popper Baₙ₊₁ZrₙO₃ₙ₊₁, stress-free: n changes"], "method": "Plane-wave PAW DFT in VASP 6.6.1 (a patched build, r10 and r13), at 0 K and without spin, in a neutral periodic cell, Ba₈Zr₄O₁₆. It has a cutoff of 600 eV, mostly the GW potentials, a correction for Pulay stress, and 8 k-points, moved a quarter of a step off Γ. The learned potential PET-MAD searched for distortions from 34 shaken starts, and PBEsol relaxed its lowest minimum. Each functional relaxed the atoms and the lattice itself, and went on downhill wherever a vibration at Γ was unstable, alone or with a strain, whose stiffness was taken from the learned potential. So only distortions with this cell's period were tried. Each other phase has its own search and relaxations, in a cell and on a k-mesh of its own. HSE06's energies are for the r²SCAN+rVV10 structures, as PBEsol's on a fine k-mesh plus the hybrid's change from it on a coarse one.", "definitions": "A formula unit is that of the undoped host, Ba₂ZrO₄, with its share of any added or missing atoms. Energies have no zero-point or thermal part, and no surfaces. A cell's framework is the bonds of the cations on Zr's sites, up to 1.3 times each one's mean length. The cell counts as its phase while it keeps most of the ideal framework's bonds, gains few others, and keeps roughly its shape, so it may be tilted, distorted, or rebuilt around a dopant. Coordinations are Hoppe's effective ones. Other compounds of these elements, which weren't tried, may lie lower.", "known_errors": ["These energies have no check against measurements for such oxides.", "In four cases, finer k-meshes moved these energies by up to 1.5 meV per formula unit (6% of that difference), and HSE06's by up to 4 meV (1% of that one).", "The learned potential slightly favours polar forms. Of the first 135 cells that were searched again from another seed, two ended lower, by 1 and 4 meV per formula unit. "], "a_formula_unit_could_split_into": {"perovskite BaZrO₃": 1.0, "rock-salt BaO": 1.0}, "its energy over the compounds into which it could split, in meV per formula unit": {"r²SCAN+rVV10": -142.9, "PBEsol": -171.5, "LDA": -160.7, "HSE06": -175.0, "methods_agree_on_the_sign": "yes"}, "each_phase_in_r²SCAN+rVV10": {"Ruddlesden–Popper": {"space_group": "I4/mmm", "a_b_c_A": [4.182, 4.182, 13.436], "volume_per_formula_unit_A3": 117.51, "mean_bond_A_and_coordination": {"Ba": [2.865, 8.6], "Zr": [2.099, 6.0]}, "framework's_bonds": {"ideal": 24, "lost": 0, "new": 0}, "largest_shift_from_an_ideal_site_A": 0.07, "HSE06_gap_eV": 4.64}, "perovskite BaZrO₃": {"space_group": "I4/mcm", "a_b_c_A": [4.192, 4.197, 4.192], "volume_per_formula_unit_A3": 73.77, "mean_bond_A_and_coordination": {"Ba": [2.96, 11.9], "Zr": [2.098, 6.0]}, "framework's_bonds": {"ideal": 24, "lost": 0, "new": 0}, "largest_shift_from_an_ideal_site_A": 0.1, "HSE06_gap_eV": 4.75}, "rock-salt BaO": {"space_group": "Fm-3m", "a_b_c_A": [5.521, 5.521, 5.521], "volume_per_formula_unit_A3": 42.08, "mean_bond_A_and_coordination": {"Ba": [2.761, 6.0]}, "framework's_bonds": {"ideal": 48, "lost": 0, "new": 0}, "largest_shift_from_an_ideal_site_A": 0.0, "HSE06_gap_eV": 3.31}}, "run_times": ["a search with the learned potential PET-MAD, 3 runs (16 to 28 atoms): 40 to 70 s each on 16 vCPUs (AMD EPYC, Intel Xeon).", "PBEsol relaxation in VASP, 9 runs (16 to 28 atoms): 161 to 1,376 s each on 16 vCPUs (AMD EPYC, Intel Xeon).", "PBEsol forces on displaced atoms in VASP, 5 runs (16 to 28 atoms): 486 to 1,192 s each on 16 vCPUs (AMD EPYC).", "r²SCAN+rVV10 relaxation in VASP, 4 runs (16 to 28 atoms): 866 to 2,067 s each on 16 vCPUs (AMD EPYC, Intel Xeon).", "PBEsol permittivity and Born charges by perturbation theory in VASP, 4 runs (16 to 28 atoms): 784 to 1,325 s each on 16 vCPUs (AMD EPYC).", "r²SCAN+rVV10 forces on displaced atoms in VASP, 6 runs (16 to 28 atoms): 663 to 1,448 s each on 16 vCPUs (AMD EPYC).", "LDA relaxation in VASP, 3 runs (16 to 28 atoms): 287 to 310 s each on 16 vCPUs (AMD EPYC, Intel Xeon).", "LDA forces on displaced atoms in VASP, 5 runs (16 to 28 atoms): 206 to 1,298 s each on 16 vCPUs (AMD EPYC).", "r²SCAN+rVV10 relaxation under constant forces in VASP (28 atoms): 719 s on 16 vCPUs (AMD EPYC).", "r²SCAN+rVV10 levels on a fine mesh in VASP (28 atoms): 540 s on 16 vCPUs (AMD EPYC).", "PBEsol relaxation under constant forces in VASP (28 atoms): 437 s on 16 vCPUs (AMD EPYC).", "PBEsol levels on a fine mesh in VASP, 4 runs (16 to 28 atoms): 147 to 215 s each on 16 vCPUs (AMD EPYC, Intel Xeon).", "LDA permittivity and Born charges by perturbation theory in VASP (28 atoms): 871 s on 16 vCPUs (AMD EPYC).", "LDA relaxation under constant forces in VASP (28 atoms): 596 s on 16 vCPUs (AMD EPYC).", "LDA levels on a fine mesh in VASP (28 atoms): 225 s on 16 vCPUs (AMD EPYC).", "HSE06 single point in VASP, 3 runs (16 to 28 atoms): 317 to 907 s each on 32 vCPUs (AMD EPYC, Intel Xeon).", "dielectric-dependent hybrid single point in VASP (28 atoms): 928 s on 32 vCPUs (AMD EPYC).", "PBEsol levels corrected by G₀W₀ in VASP (7 atoms): 3,167 s on 32 vCPUs (AMD EPYC)."]}